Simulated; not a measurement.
{"material": "amorphous Ge₃₀Te₇₀", "family": "chalcogenide glasses", "design": {"Ge": 30, "As": 0, "Sb": 0, "Si": 0, "Ga": 0, "chalcogens": {"Te": 100}}, "nominal_atomic_percent": {"Ge": 30, "Te": 70.0}, "method": "One small cell of this glass, which a learned potential quenched from the melt. r²SCAN-D3 in the DFT code relaxed the atoms without spin, in a cell whose volume the potential had set, and HSE06 was run on the result. A gap lies between a cell's highest filled and lowest empty levels at Γ. The gap without tail states leaves about four orbitals per hundred atoms out of each band. The formation energy is from the elements' crystals, with no correction. The quench is many orders of magnitude faster than any real melt's, and the glass has no hydrogen or pores, so a deposited film may be denser or lighter. This composition may crystallise or unmix when it is really melted. In tests r²SCAN-D3 lowered the potential's resting cells by 20 to 75 meV/atom, so the potential's structures are approximate.", "check_against_measurements": "None of these values has been checked against measurements.", "atoms_in_the_cell": {"Ge": 24, "Te": 56}, "shows_crystalline_order": false, "formation_energy_ev_per_atom": 0.06, "r2scan_gap_ev": 0.467, "r2scan_gap_without_tail_states_ev": 0.862, "hse06_gap_ev": 0.735, "hse06_gap_without_tail_states_ev": 1.152, "relaxation": {"converged": true, "steps": 14, "energy_change_ev": -3.326, "largest_force_left_ev_per_angstrom": 0.03}, "structure_from_the_learned_potential": {"cubic_cell_side_angstrom": 14.069, "positions_angstrom": {"Ge": [[8.673, 13.876, 11.219], [0.073, 9.237, 6.743], [10.396, 4.08, 2.49], [13.991, 9.559, 13.689], [9.052, 9.396, 2.539], [6.684, 6.304, 2.061], [6.807, 2.416, 9.184], [10.768, 4.932, 6.601], [2.096, 3.472, 10.375], [11.309, 9.146, 10.973], [12.663, 5.162, 4.883], [2.852, 2.258, 2.118], [7.326, 10.754, 9.15], [3.21, 10.996, 11.782], [13.556, 3.785, 1.116], [12.022, 0.945, 13.439], [5.249, 1.663, 10.951], [6.443, 3.78, 2.629], [10.906, 11.297, 13.744], [8.459, 2.713, 5.622], [5.065, 3.334, 12.776], [1.024, 11.593, 0.855], [7.447, 11.443, 5.296], [10.447, 8.049, 8.797]], "Te": [[11.499, 10.607, 2.286], [6.188, 13.555, 12.003], [6.113, 12.237, 3.198], [13.599, 13.841, 1.284], [12.557, 7.134, 12.185], [13.523, 3.414, 10.438], [6.026, 4.908, 9.103], [1.841, 10.348, 3.046], [3.584, 8.652, 1.576], [5.301, 7.919, 3.66], [8.546, 2.052, 3.017], [10.784, 2.274, 6.703], [12.83, 2.868, 3.519], [12.698, 7.194, 3.213], [5.623, 6.882, 13.808], [10.403, 13.178, 3.155], [9.698, 12.724, 5.769], [2.762, 0.904, 6.262], [6.55, 1.37, 6.82], [9.319, 9.523, 12.668], [14.025, 6.497, 9.917], [2.785, 4.659, 12.652], [0.383, 6.264, 1.268], [2.363, 0.171, 3.635], [5.733, 11.578, 7.26], [8.302, 8.982, 5.035], [3.151, 12.631, 13.79], [2.215, 11.841, 9.533], [12.958, 0.691, 10.976], [5.25, 1.948, 0.99], [0.627, 5.174, 6.525], [1.751, 7.56, 5.604], [0.138, 11.611, 5.595], [5.782, 10.312, 11.425], [4.89, 7.979, 10.186], [7.187, 4.853, 12.726], [2.893, 0.995, 10.154], [2.754, 4.646, 3.143], [9.689, 13.703, 13.722], [9.118, 2.243, 10.379], [8.39, 5.328, 5.521], [1.249, 2.091, 14.062], [11.648, 8.426, 6.464], [4.881, 3.84, 4.744], [13.18, 13.153, 7.688], [2.2, 8.698, 12.499], [7.303, 10.803, 1.169], [10.498, 5.463, 9.19], [0.829, 9.293, 9.266], [3.364, 4.678, 8.375], [7.804, 8.228, 8.704], [9.193, 6.939, 1.602], [9.542, 12.151, 9.428], [11.23, 3.531, 13.917], [12.881, 11.338, 11.91], [0.151, 1.557, 6.924]]}}, "structure_relaxed_by_dft": {"cubic_cell_side_angstrom": 14.069, "positions_angstrom": {"Ge": [[8.53, 0.029, 10.979], [0.011, 9.411, 6.943], [10.068, 3.703, 2.544], [13.96, 9.708, 13.768], [9.1, 9.32, 2.761], [6.545, 6.47, 2.243], [6.498, 2.599, 8.827], [10.501, 4.831, 6.252], [2.089, 3.56, 10.404], [11.21, 9.125, 11.209], [12.493, 5.368, 4.723], [2.998, 2.25, 2.097], [7.178, 10.706, 9.29], [3.495, 10.836, 11.808], [13.396, 3.842, 1.007], [11.96, 1.192, 13.341], [5.115, 1.625, 10.661], [6.869, 3.899, 2.571], [11.032, 11.582, 13.858], [8.443, 2.229, 5.478], [5.162, 3.271, 12.632], [1.358, 11.535, 0.749], [7.55, 11.4, 5.678], [10.669, 8.195, 8.838]], "Te": [[11.562, 10.171, 3.01], [6.089, 13.47, 11.563], [6.304, 12.3, 3.579], [13.85, 13.611, 1.245], [12.321, 7.026, 12.191], [13.524, 3.711, 10.292], [5.841, 5.235, 9.212], [2.375, 10.667, 3.07], [3.301, 8.285, 1.948], [5.452, 8.192, 3.936], [8.724, 1.336, 2.998], [10.805, 2.219, 6.618], [12.762, 2.997, 3.453], [12.77, 7.104, 2.684], [5.387, 7.046, 14.019], [10.556, 12.868, 3.349], [9.862, 12.694, 6.025], [2.896, 1.138, 6.315], [6.616, 0.867, 6.747], [9.298, 9.739, 12.854], [13.705, 6.853, 9.782], [2.865, 4.537, 12.735], [0.767, 6.068, 1.103], [2.805, 0.157, 3.73], [5.5, 11.433, 7.402], [8.233, 8.857, 5.218], [3.526, 12.567, 13.743], [2.958, 11.808, 9.496], [12.691, 1.086, 10.717], [5.348, 1.939, 0.871], [0.335, 5.522, 6.544], [1.498, 7.765, 5.53], [0.475, 11.651, 5.675], [5.861, 9.579, 11.422], [4.4, 7.787, 9.859], [7.083, 5.042, 12.93], [2.611, 0.995, 10.235], [2.961, 4.64, 3.129], [9.614, 13.925, 13.39], [8.763, 2.475, 10.166], [7.974, 4.846, 5.391], [1.125, 1.828, 0.113], [11.499, 8.993, 6.486], [5.054, 3.473, 4.546], [13.531, 13.159, 7.817], [2.009, 8.749, 12.467], [7.416, 10.851, 1.464], [10.443, 5.527, 8.788], [1.011, 9.336, 9.463], [3.241, 4.904, 8.391], [8.041, 8.296, 8.745], [9.141, 6.916, 1.839], [9.402, 12.18, 9.4], [10.913, 3.755, 13.95], [12.819, 11.233, 11.722], [0.155, 1.469, 6.629]]}}, "run_times": ["a learned potential's quench at 0.5 K/ps in LAMMPS, 4 melts to a run, 4 runs (400 atoms): 4,807 to 5,590 s each on 4 vCPUs (AMD EPYC).", "a learned potential's quench of 6 small cells in LAMMPS (80 atoms): 298 s on 4 vCPUs (AMD EPYC).", "r²SCAN-D3 relaxation, 6 runs (80 atoms): 121 to 449 s each on 16 vCPUs (AMD EPYC, Intel Xeon).", "r²SCAN-D3 single point, 6 runs (80 atoms): 13 to 29 s each on 16 vCPUs (AMD EPYC, Intel Xeon).", "HSE06 single point, 6 runs (80 atoms): 31 to 78 s each on 16 vCPUs (AMD EPYC, Intel Xeon)."]}